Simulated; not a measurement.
{"material": "F-43m CdSe(111)A on R-3c Fe₂O₃(0001)", "family": "junctions of semiconductors and insulators", "design": {"substrate": "Fe2O3", "film": "CdSe F-43m", "fit": 1}, "method": "One abrupt interface between two stoichiometric slabs in vacuum, at 0 K, with the film strained to the substrate. Indices are on the axes of each space group's standard setting. Each crystal was relaxed beforehand in r²SCAN+rVV10 in VASP. The learned potential PET-MAD ranked its faces and endings, and with D3 chose the arrangement, and but for magnetic metals and some other magnets set the film's thinning and inner displacements and each slab's far face, which DFT holds as they are. r²SCAN+rVV10 in our DFT code (PAW, 480 eV, dipole correction) relaxed up to 6 Å on each side of the interface, and the same atoms of each slab alone, for up to three pairs of endings. The values are those of the pair with the highest work of separation less the cost of its two cuts, which is the potential's less what the bare slabs gain in DFT. Band edges are those of the unstrained bulk crystals in HSE06, plus any spin–orbit shift from r²SCAN in VASP, lined up by the atoms' potentials in each slab's middle, and followed to the interface along any field there.", "check_against_measurements": {"summary": "The valence offsets were compared with published measurements on 103 pairs, whatever face was measured, and the conduction offsets on 40, many of them derived from measured gaps. They were 0.91 and 0.93 eV off (root mean square). Half of the valence offsets were within 0.38 eV, but 19 missed by over 1 eV, and the worst by 3.9 eV. Sorted afterwards, those with a face that is said to be made neutral by a partly filled plane, or with a warning of a field, did no better than predicting no change, and those with a gap of over 6 eV were about 1.2 eV off. The work and the dipole are unchecked. About a fifth of the library was added after this comparison: most of its magnets, ordered alloys and semimetals, every crystal of over 24 atoms, and those with Pr, Nd or a noble gas.", "properties": {"valence offset": {"bar": "missed, with a mean error in a change of 0.92 eV, against a bar of 0.35 and 1.76 for predicting no change", "least_change_taken_as_resolved": "0.95 eV"}, "conduction offset": {"bar": "missed, with a mean error in a change of 0.70 eV, against a bar of 0.35 and 1.42 for predicting no change", "least_change_taken_as_resolved": "0.95 eV"}}}, "known_limit": "Our DFT code often warns that a k-mesh, which is shifted off Γ, lacks the crystal's symmetry. For 107 bulk crystals with that warning, the HSE06 gaps were within 0.1 eV of VASP's. Its effect on the slabs is untested.", "warnings": ["HSE06 can miss a magnet's gap by over 1 eV. It makes those of iron(III)'s and chromium(III)'s oxides too wide, and those of manganese(II)'s compounds too narrow.", "Nothing tests how far the two crystals would react in time, or whether this interface could be grown. Other faces, endings or oxygen contents can give very different values."], "caution": "Some of these results are doubtful; see the notes after them.", "substrate": {"formula": "Fe2O3", "space_group": "R-3c", "lattice_lengths_A": [4.993, 4.993, 13.698], "face": "(0001)", "cells_in_the_ending": 1, "outer_planes_before_relaxing": "Fe, O₃ at 0.8 Å, Fe at 1.7 Å, Fe at 2.3 Å", "on_the_relaxed_bare_face": "each element's outermost atom lies at a depth of 0.0 Å for Fe and 0.3 Å for O", "space_group_note": "The group is that without the spins. The cell was relaxed in a magnetic order of lower symmetry.", "hse06_gap_eV": 3.44, "r2scan_rvv10_gap_without_spin_orbit_coupling_eV": 1.54, "spin_orbit_coupling_included": false, "bare_ionisation_energy_eV": 5.93, "bare_electron_affinity_eV": 2.49}, "film": {"formula": "CdSe", "space_group": "F-43m", "lattice_lengths_A": [6.111, 6.111, 6.111], "face": "(111)A", "cells_in_the_ending": 4, "outer_planes_before_relaxing": "Cd₃, Se₄ at 0.9 Å", "on_the_relaxed_bare_face": "each element's outermost atom lies at a depth of 0.0 Å for Cd and 0.0 Å for Se", "note": "The lattice lengths are the unstrained crystal's, and the bare levels the strained film's.", "hse06_gap_eV": 1.39, "r2scan_rvv10_gap_without_spin_orbit_coupling_eV": 1.01, "spin_orbit_coupling_included": true, "bare_ionisation_energy_eV": 5.56, "bare_electron_affinity_eV": 4.17}, "fit": "4 cells of CdSe(111)A on 3 of Fe₂O₃(0001), with [1-10] along [10-10], in 64.8 Å² and 206 atoms; the film is strained by +0.1% and +0.1% in the plane and +0.0% along its normal", "values": {"valence_offset_eV": 1.42, "conduction_offset_eV": -0.63, "work_of_separation_J_per_m2": 1.02, "shortest_distance_across_A": 2.34, "interface_dipole_eV": 1.04, "alignment": "straddling (type I), with the lower conduction edge in CdSe and the higher valence edge in CdSe"}, "standard_errors": {}, "definitions": {"valence_offset_eV": "The film's valence edge less the substrate's.", "conduction_offset_eV": "The film's conduction edge less the substrate's.", "work_of_separation_J_per_m2": "The energy to part the interface into two relaxed slabs, with the film still strained.", "shortest_distance_across_A": "The shortest distance between an atom of the substrate and one of the film.", "interface_dipole_eV": "How far joining raises the film's levels against the substrate's, from where a common vacuum level puts them."}, "search": ["the learned potential PET-MAD, with D3's dispersion, relaxed 32 placings of 2 pairs of endings, and has a work of separation of 0.85 J/m² for this one", "Fe₂O₃ ends, before relaxing and in one cell of its face, in Fe, O₃ at 0.8 Å, Fe at 1.7 Å, Fe at 2.3 Å", "CdSe(111)A is made neutral by a partly filled outer plane, and ends, before relaxing and in 4 cells of its face, in Cd₃, Se₄ at 0.9 Å", "the potential has no spin, and was given Ga in place of Fe"], "other_endings": ["in the same DFT with CdSe ending in Se, Cd₄ at 2.6 Å, which ranks 0.73 J/m² behind: valence offset −0.33 eV, conduction offset −2.38 eV, dipole −0.09 eV and work of separation 0.41 J/m², with a bare ionisation energy of 6.17 eV for CdSe and Se–Fe nearest across (its joined cell's furthest atom, of Se, moved 2.72 Å; less sure, for charge in r²SCAN's own bands, a rearranged joined cell, a rearranged bare slab and an unsettled relaxation)"], "bonding": "shortest distance across 2.34 Å (Cd–O, the film's atom first); contacts within 1.17 times their covalent radii and 0.7 Å of both atoms' shortest: Cd–O 3.1 per nm² at 2.34–2.40 Å, Se–Fe 3.1 per nm² at 2.41–2.64 Å", "magnetism": ["bulk Fe₂O₃ is antiferromagnetic, with 3.9 µB on Fe, which came lowest from 10 collinear starts in VASP's r²SCAN before it was relaxed, by 102 meV for each magnetic atom; longer and non-collinear orders weren't tried, and the real crystal's may differ", "in our DFT code's spheres, which differ from VASP's, its magnetic atoms nearest the interface have 3.4 to 3.5 µB on Fe, against 3.3 µB on Fe at the bare face; inside the slab they have 3.7 µB on Fe", "Fe₂O₃'s cells are counted as magnetic ones, and its slab's moments needn't cancel", "with spins started as in the bulk, the joined cell has 0.0 µB, and its parts 0.0"], "moments_of_the_structures_atoms_bohr_magnetons": [3.33, -0.02, -0.02, -0.02, -3.63, -3.76, 0.04, 0.03, 0.03, 3.68, 3.69, 0.0, 0.0, 0.0, -3.68, -3.68, -0.0, -0.0, 0.0, 3.69, 3.69, -0.0, -0.0, 0.0, -3.69, -3.69, 0.0, -0.0, 0.0, 3.69, 3.69, 0.0, 0.0, -0.0, -3.69, -3.69, 0.01, 0.01, 0.0, 3.69, 3.67, 0.03, 0.08, 0.03, -3.74, -3.63, -0.04, -0.01, -0.07, 3.47, 3.33, -0.02, -0.02, -0.02, -3.63, -3.76, 0.03, 0.03, 0.03, 3.68, 3.69, 0.0, 0.0, 0.0, -3.68, -3.69, -0.0, -0.0, 0.0, 3.69, 3.69, -0.0, -0.0, 0.0, -3.69, -3.69, -0.0, 0.0, 0.0, 3.69, 3.69, -0.0, 0.0, 0.0, -3.69, -3.69, -0.0, -0.0, -0.0, 3.7, 3.69, 0.01, 0.01, 0.02, -3.75, -3.61, -0.08, -0.03, -0.01, 3.43, 3.33, -0.02, -0.02, -0.02, -3.63, -3.76, 0.03, 0.03, 0.03, 3.68, 3.69, 0.0, 0.0, 0.0, -3.68, -3.69, -0.0, -0.0, 0.0, 3.69, 3.69, 0.0, -0.0, 0.0, -3.69, -3.69, -0.0, -0.0, 0.0, 3.69, 3.69, 0.0, -0.0, 0.0, -3.68, -3.69, 0.0, 0.0, 0.0, 3.69, 3.68, 0.09, 0.02, 0.08, -3.76, -3.63, -0.01, -0.12, -0.05, 3.44, 0.0, 0.0, 0.0, 0.0, 0.0, 0.0, 0.0, 0.0, 0.0, 0.0, 0.0, 0.0, 0.0, 0.0, 0.0, 0.0, 0.0, 0.0, 0.0, 0.0, 0.0, 0.0, 0.0, 0.0, 0.0, 0.0, 0.0, 0.0, 0.0, 0.0, 0.0, 0.0, 0.0, 0.0, 0.0, 0.0, 0.0, 0.0, 0.0, 0.0, 0.0, 0.01, 0.01, 0.01, 0.01, 0.0, 0.01, 0.0, 0.0, 0.01, 0.08, 0.01, 0.03, 0.0, 0.0, 0.0], "structure": {"cell_A": [[0.0, 8.647, 0.0], [-7.489, -4.324, 0.0], [0.0, 0.0, 60.48]], "symbols": "Fe O O O Fe Fe O O O Fe Fe O O O Fe Fe O O O Fe Fe O O O Fe Fe O O O Fe Fe O O O Fe Fe O O O Fe Fe O O O Fe Fe O O O Fe Fe O O O Fe Fe O O O Fe Fe O O O Fe Fe O O O Fe Fe O O O Fe Fe O O O Fe Fe O O O Fe Fe O O O Fe Fe O O O Fe Fe O O O Fe Fe O O O Fe Fe O O O Fe Fe O O O Fe Fe O O O Fe Fe O O O Fe Fe O O O Fe Fe O O O Fe Fe O O O Fe Fe O O O Fe Fe O O O Fe Cd Se Se Se Se Cd Cd Cd Cd Se Se Se Se Cd Cd Cd Cd Se Se Se Se Cd Cd Cd Cd Se Se Se Se Cd Cd Cd Cd Se Se Se Se Cd Cd Cd Cd Se Se Se Se Cd Cd Cd Cd Se Se Se Se Cd Cd Cd", "substrate_atoms": 150, "positions_from_the_learned_potential_A": [[-4.99, 0.0, 7.46], [-1.67, 2.76, 7.59], [-4.05, 1.5, 7.59], [-1.77, 0.06, 7.59], [-4.99, 2.88, 8.47], [-2.5, 1.44, 8.83], [-5.77, 1.54, 9.82], [-3.45, 2.88, 9.83], [-5.76, 4.22, 9.83], [-2.5, 4.32, 10.69], [-4.99, 2.88, 11.23], [-4.23, 1.33, 12.07], [-1.53, 0.0, 12.07], [-6.72, 3.0, 12.07], [-2.5, 1.44, 12.91], [-4.99, 0.0, 13.52], [-3.26, 0.11, 14.35], [-0.96, 1.44, 14.35], [-3.26, 2.77, 14.35], [-4.99, 2.88, 15.19], [-2.5, 1.44, 15.8], [-4.23, 4.21, 16.64], [-6.53, 2.88, 16.64], [-4.23, 1.55, 16.64], [-2.5, 4.32, 17.47], [-4.99, 2.88, 18.08], [-3.26, 3.0, 18.92], [-3.46, 0.0, 18.92], [-5.76, 1.33, 18.92], [-2.5, 1.44, 19.76], [-4.99, 0.0, 20.37], [-1.73, 2.77, 21.2], [-4.03, 1.44, 21.2], [-1.73, 0.11, 21.2], [-4.99, 2.88, 22.04], [-2.5, 1.44, 22.65], [-5.76, 1.55, 23.49], [-3.46, 2.88, 23.49], [-5.76, 4.21, 23.49], [-2.51, 4.3, 24.31], [-5.0, 2.88, 24.9], [-4.23, 1.3, 25.7], [-1.58, -0.02, 25.74], [-6.73, 3.0, 25.7], [-2.52, 1.45, 26.7], [-5.01, 0.06, 27.15], [-3.28, 0.07, 27.93], [-0.95, 1.34, 27.97], [-3.26, 2.78, 27.96], [-4.97, 2.93, 28.63], [-7.49, -4.32, 7.46], [-4.16, -1.56, 7.59], [-6.55, -2.82, 7.59], [-4.26, 4.39, 7.59], [-7.49, -1.44, 8.47], [-4.99, -2.88, 8.83], [-0.77, 1.54, 9.82], [-5.94, -1.44, 9.83], [-0.77, 4.22, 9.83], [-4.99, -0.0, 10.69], [-0.0, 2.88, 11.23], [-6.72, -3.0, 12.07], [-4.03, 4.32, 12.07], [-1.73, 3.0, 12.07], [-4.99, -2.88, 12.91], [-7.49, -4.32, 13.52], [-5.76, 4.44, 14.35], [-3.46, 5.76, 14.35], [-5.76, -1.55, 14.35], [-0.0, 2.88, 15.19], [-4.99, -2.88, 15.8], [-6.72, -0.11, 16.64], [-1.53, 2.88, 16.64], [-6.72, -2.77, 16.64], [-4.99, -0.0, 17.47], [-7.49, -1.44, 18.08], [-5.76, -1.33, 18.92], [-5.95, 4.32, 18.92], [-0.77, 1.33, 18.92], [-4.99, -2.88, 19.76], [-7.49, -4.32, 20.37], [-4.23, -1.55, 21.2], [-6.53, -2.88, 21.2], [-4.23, 4.44, 21.2], [-0.0, 2.88, 22.04], [-4.99, -2.88, 22.65], [-0.77, 1.55, 23.49], [-5.95, -1.44, 23.49], [-0.77, 4.21, 23.49], [-5.0, 0.02, 24.32], [-7.49, -1.44, 24.89], [-6.72, -2.99, 25.74], [-4.02, 4.33, 25.71], [-1.73, 3.0, 25.73], [-5.01, 5.71, 26.73], [-7.44, 4.31, 27.08], [-5.81, 4.43, 27.97], [-3.43, 5.7, 28.0], [-5.74, -1.5, 28.01], [-0.03, 2.84, 28.49], [-2.5, 4.32, 7.46], [-6.66, 2.76, 7.59], [-1.56, 5.82, 7.59], [-6.76, 0.06, 7.59], [-2.5, 7.21, 8.47], [-0.0, 5.76, 8.83], [-3.27, 5.87, 9.82], [-0.95, 7.2, 9.83], [-3.27, -0.1, 9.83], [-0.0, 8.65, 10.69], [-2.5, -1.44, 11.23], [-1.73, 5.65, 12.07], [-6.53, 0.0, 12.07], [-4.23, -1.33, 12.07], [-0.0, 5.76, 12.91], [-2.5, 4.32, 13.52], [-0.77, 4.44, 14.35], [-5.95, 1.44, 14.35], [-0.77, 7.09, 14.35], [-2.5, -1.44, 15.19], [-7.49, 1.44, 15.8], [-1.73, -0.11, 16.64], [-4.03, -1.44, 16.64], [-1.73, 5.88, 16.64], [-0.0, -0.0, 17.47], [-2.5, -1.44, 18.08], [-0.77, 7.32, 18.92], [-0.96, 4.32, 18.92], [-3.26, 5.65, 18.92], [-0.0, 5.76, 19.76], [-2.5, 4.32, 20.37], [-6.72, 2.77, 21.2], [-1.53, 5.76, 21.2], [-6.72, 0.11, 21.2], [-2.5, -1.44, 22.04], [-7.49, 1.44, 22.65], [-3.26, 5.88, 23.49], [-0.96, 7.21, 23.49], [-3.26, -0.11, 23.49], [-7.47, 4.33, 24.31], [-2.49, 7.21, 24.75], [-1.74, 5.72, 25.82], [-6.52, -0.0, 25.78], [-4.13, -1.39, 25.84], [-7.43, 1.46, 26.77], [-2.53, 4.26, 27.09], [-0.86, 4.41, 28.03], [-5.9, 1.46, 28.02], [-0.76, 7.14, 27.89], [-2.51, 7.15, 27.41], [-3.0, 2.4, 53.02], [-0.5, 6.71, 52.21], [-0.6, 2.39, 52.0], [-4.19, 0.31, 52.0], [-4.2, 4.47, 51.97], [-5.7, 2.38, 51.01], [-5.5, -1.93, 51.3], [-1.64, 0.05, 51.02], [-1.64, 4.73, 51.01], [-5.49, 2.38, 48.39], [-5.48, -1.94, 48.59], [-1.73, 0.22, 48.4], [-1.73, 4.55, 48.39], [-2.98, 2.38, 47.58], [-2.98, 6.71, 47.58], [-6.73, 4.54, 47.58], [-6.73, 0.22, 47.58], [-2.98, 2.38, 44.93], [-2.98, 6.71, 44.93], [-6.73, 4.54, 44.93], [-6.73, 0.22, 44.93], [-0.49, 2.38, 44.05], [-0.49, 6.71, 44.05], [-4.23, 4.54, 44.05], [-4.23, 0.22, 44.05], [-0.49, 2.38, 41.4], [-0.49, 6.71, 41.4], [-4.23, 4.54, 41.4], [-4.23, 0.22, 41.4], [-5.48, -1.94, 40.52], [-5.48, 2.38, 40.52], [-1.74, 4.54, 40.52], [-1.74, 0.22, 40.52], [-5.48, -1.94, 37.87], [-5.48, 2.38, 37.87], [-1.74, 4.54, 37.87], [-1.74, 0.22, 37.87], [-2.98, 6.71, 36.99], [-2.98, 2.38, 36.99], [-6.73, 0.22, 36.99], [-6.73, 4.54, 36.99], [-3.05, 6.59, 34.34], [-2.94, 2.3, 34.36], [-6.69, 0.38, 34.37], [-6.75, 4.57, 34.37], [-0.59, 6.78, 33.37], [-0.41, 2.51, 33.68], [-4.2, 0.13, 33.39], [-4.29, 4.38, 33.45], [-0.34, 7.05, 30.84], [-0.24, 2.57, 30.89], [-4.33, 0.4, 30.85], [-4.14, 4.2, 30.78], [-4.84, -2.04, 30.11], [-1.84, 0.46, 30.08], [-1.62, 4.92, 30.25]], "relaxed_positions_A": [[-4.99, 0.0, 7.46], [-1.67, 2.76, 7.59], [-4.05, 1.5, 7.59], [-1.77, 0.06, 7.59], [-4.99, 2.88, 8.47], [-2.5, 1.44, 8.83], [-5.77, 1.54, 9.82], [-3.45, 2.88, 9.83], [-5.76, 4.22, 9.83], [-2.5, 4.32, 10.69], [-4.99, 2.88, 11.23], [-4.23, 1.33, 12.07], [-1.53, 0.0, 12.07], [-6.72, 3.0, 12.07], [-2.5, 1.44, 12.91], [-4.99, 0.0, 13.52], [-3.26, 0.11, 14.35], [-0.96, 1.44, 14.35], [-3.26, 2.77, 14.35], [-4.99, 2.88, 15.19], [-2.5, 1.44, 15.8], [-4.23, 4.21, 16.64], [-6.53, 2.88, 16.64], [-4.23, 1.55, 16.64], [-2.5, 4.32, 17.47], [-4.99, 2.88, 18.08], [-3.26, 3.0, 18.92], [-3.46, 0.0, 18.92], [-5.76, 1.33, 18.92], [-2.5, 1.44, 19.76], [-4.99, 0.0, 20.37], [-1.73, 2.77, 21.2], [-4.03, 1.44, 21.2], [-1.73, 0.11, 21.2], [-4.99, 2.88, 22.04], [-2.5, 1.44, 22.65], [-5.76, 1.55, 23.49], [-3.46, 2.88, 23.49], [-5.76, 4.21, 23.49], [-2.5, 4.31, 24.34], [-5.0, 2.88, 24.94], [-4.22, 1.32, 25.75], [-1.6, -0.03, 25.78], [-6.73, 2.97, 25.74], [-2.54, 1.46, 26.74], [-5.03, 0.05, 27.22], [-3.29, 0.08, 28.0], [-0.95, 1.34, 28.05], [-3.33, 2.78, 28.04], [-4.99, 2.88, 28.84], [-7.49, -4.32, 7.46], [-4.16, -1.56, 7.59], [-6.55, -2.82, 7.59], [-4.26, 4.39, 7.59], [-7.49, -1.44, 8.47], [-4.99, -2.88, 8.83], [-0.77, 1.54, 9.82], [-5.94, -1.44, 9.83], [-0.77, 4.22, 9.83], [-4.99, -0.0, 10.69], [-0.0, 2.88, 11.23], [-6.72, -3.0, 12.07], [-4.03, 4.32, 12.07], [-1.73, 3.0, 12.07], [-4.99, -2.88, 12.91], [-7.49, -4.32, 13.52], [-5.76, 4.44, 14.35], [-3.46, 5.76, 14.35], [-5.76, -1.55, 14.35], [0.0, 2.88, 15.19], [-4.99, -2.88, 15.8], [-6.72, -0.11, 16.64], [-1.53, 2.88, 16.64], [-6.72, -2.77, 16.64], [-4.99, 0.0, 17.47], [-7.49, -1.44, 18.08], [-5.76, -1.33, 18.92], [-5.95, 4.32, 18.92], [-0.77, 1.33, 18.92], [-4.99, -2.88, 19.76], [-7.49, -4.32, 20.37], [-4.23, -1.55, 21.2], [-6.53, -2.88, 21.2], [-4.23, 4.44, 21.2], [0.0, 2.88, 22.04], [-4.99, -2.88, 22.65], [-0.77, 1.55, 23.49], [-5.95, -1.44, 23.49], [-0.77, 4.21, 23.49], [-5.0, 0.01, 24.34], [-7.49, -1.44, 24.93], [-6.72, -3.0, 25.78], [-4.05, 4.33, 25.76], [-1.73, 2.98, 25.78], [-5.02, 5.7, 26.76], [-7.43, 4.3, 27.16], [-5.78, 4.35, 28.05], [-3.43, 5.7, 28.07], [-5.76, -1.52, 28.09], [-0.04, 2.83, 28.61], [-2.5, 4.32, 7.46], [-6.66, 2.76, 7.59], [-1.56, 5.82, 7.59], [-6.76, 0.06, 7.59], [-2.5, 7.21, 8.47], [-0.0, 5.76, 8.83], [-3.27, 5.87, 9.82], [-0.95, 7.2, 9.83], [-3.27, -0.1, 9.83], [-0.0, 8.65, 10.69], [-2.5, -1.44, 11.23], [-1.73, 5.65, 12.07], [-6.53, 0.0, 12.07], [-4.23, -1.33, 12.07], [0.0, 5.76, 12.91], [-2.5, 4.32, 13.52], [-0.77, 4.44, 14.35], [-5.95, 1.44, 14.35], [-0.77, 7.09, 14.35], [-2.5, -1.44, 15.19], [-7.49, 1.44, 15.8], [-1.73, -0.11, 16.64], [-4.03, -1.44, 16.64], [-1.73, 5.88, 16.64], [0.0, 0.0, 17.47], [-2.5, -1.44, 18.08], [-0.77, 7.32, 18.92], [-0.96, 4.32, 18.92], [-3.26, 5.65, 18.92], [0.0, 5.76, 19.76], [-2.5, 4.32, 20.37], [-6.72, 2.77, 21.2], [-1.53, 5.76, 21.2], [-6.72, 0.11, 21.2], [-2.5, -1.44, 22.04], [-7.49, 1.44, 22.65], [-3.26, 5.88, 23.49], [-0.96, 7.21, 23.49], [-3.26, -0.11, 23.49], [-7.48, 4.32, 24.33], [-2.49, 7.2, 24.8], [-1.73, 5.72, 25.83], [-6.53, -0.02, 25.81], [-4.15, -1.4, 25.85], [-7.44, 1.44, 26.79], [-2.55, 4.25, 27.18], [-0.87, 4.39, 28.11], [-5.9, 1.47, 28.06], [-0.77, 7.13, 27.95], [-2.52, 7.16, 27.47], [-2.98, 2.43, 53.06], [-0.48, 6.74, 52.26], [-0.58, 2.42, 52.05], [-4.17, 0.34, 52.05], [-4.17, 4.5, 52.02], [-5.68, 2.41, 51.06], [-5.47, -1.9, 51.35], [-1.62, 0.08, 51.07], [-1.62, 4.76, 51.06], [-5.47, 2.41, 48.44], [-5.46, -1.91, 48.63], [-1.71, 0.25, 48.44], [-1.71, 4.58, 48.44], [-2.96, 2.41, 47.62], [-2.96, 6.74, 47.62], [-6.71, 4.57, 47.62], [-6.71, 0.25, 47.62], [-2.96, 2.41, 44.98], [-2.96, 6.74, 44.98], [-6.71, 4.57, 44.98], [-6.71, 0.25, 44.98], [-0.47, 2.41, 44.1], [-0.47, 6.74, 44.1], [-4.21, 4.57, 44.1], [-4.21, 0.25, 44.1], [-0.47, 2.41, 41.45], [-0.47, 6.74, 41.45], [-4.21, 4.57, 41.45], [-4.21, 0.25, 41.45], [-5.46, -1.91, 40.57], [-5.46, 2.41, 40.57], [-1.72, 4.57, 40.57], [-1.72, 0.25, 40.57], [-5.46, -1.91, 37.92], [-5.46, 2.41, 37.92], [-1.72, 4.57, 37.92], [-1.72, 0.25, 37.92], [-2.96, 6.74, 37.04], [-2.96, 2.41, 37.04], [-6.71, 0.25, 37.04], [-6.71, 4.57, 37.04], [-3.03, 6.65, 34.37], [-2.94, 2.32, 34.4], [-6.69, 0.38, 34.4], [-6.73, 4.58, 34.41], [-0.55, 6.8, 33.42], [-0.41, 2.5, 33.75], [-4.22, 0.18, 33.45], [-4.25, 4.44, 33.53], [-0.23, 7.07, 30.86], [-0.23, 2.59, 31.0], [-4.31, 0.48, 30.87], [-4.1, 4.29, 30.89], [-4.85, -1.98, 30.19], [-1.8, 0.45, 30.2], [-1.59, 4.96, 30.33]], "largest_force_eV_per_A": 0.05}, "notes_on_the_results": {"warnings": ["CdSe's bare levels, and so the dipole, are those of its partly filled plane, and may be far from a real surface's. So may the line-up, where the crystals hardly bond.", "The joined cell has rearranged, moving an atom of Fe in Fe₂O₃ by 1.4 Å, and another search could end elsewhere."]}, "run_times": ["structure search with the learned potential PET-MAD and D3 (206 atoms): 534 s on 16 vCPUs (AMD EPYC).", "r²SCAN+rVV10 potentials and edges of a bulk crystal in our DFT code, 2 runs (2 to 10 atoms): 6 to 8 s each on 16 vCPUs (AMD EPYC, Intel Xeon).", "HSE06 band edges of a bulk crystal in our DFT code, 2 runs (2 to 10 atoms): 11 to 16 s each on 16 vCPUs (AMD EPYC, Intel Xeon).", "r²SCAN+rVV10 relaxation of a slab in our DFT code, 7 runs (56 to 206 atoms): 123 to 4,816 s each on 16 vCPUs (AMD EPYC, Intel Xeon).", "r²SCAN+rVV10 single point of a slab in our DFT code, 5 runs (56 to 206 atoms): 47 to 989 s each on 16 vCPUs (AMD EPYC, Intel Xeon)."]}